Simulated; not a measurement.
{"formula": "Ba3Sc4O9", "space_group": "R-3", "property": "elastic stiffness", "method": {"name": "r²SCAN, from the stresses under strains of about 1% with the atoms relaxed, at 0 K", "program": "dft", "known_error": "In our tests of r²SCAN on semiconductors and insulators without moments, the bulk modulus was typically 6% from the measured one (167 crystals), and the shear modulus 4%, mostly too high (57)."}, "notes": ["The constants are the independent ones, in Voigt's notation, with x along a and y in the plane of a and b.", "The first three moduli are a polycrystal's, as Hill's means of Reuss's and Voigt's bounds, and they give the sound speeds and the Debye temperature. The hydrostatic bulk modulus is a single crystal's, in the limit of zero pressure. The minimum conductivity is Cahill's estimate of what vibrations alone would carry in the same solid fully disordered, at high temperature, and isn't the crystal's.", "An elastically stable crystal can still have unstable vibrations.", "The remaining notes are on the crystal's structure and ground state.", "The gap in r²SCAN is typically 20 to 30% too narrow, by our tests."], "values": {"bulk_modulus_GPa": 132, "shear_modulus_GPa": 67.2, "young_modulus_GPa": 172, "poisson_ratio": 0.28, "elastically_stable": true, "elastic_constants_GPa": {"C11": 248, "C12": 84.8, "C13": 60.2, "C33": 279, "C44": 44.1, "C14": -6.9, "C15": 1.2}, "density_g_per_cm3": 5.3, "hydrostatic_bulk_modulus_GPa": 132, "bulk_modulus_bounds_GPa": [132, 132], "shear_modulus_bounds_GPa": [62.5, 72.0], "universal_anisotropy_index": 0.76, "bulk_over_shear_modulus": 1.96, "young_moduli_along_x_y_z_GPa": [211, 211, 258], "linear_compressibilities_along_x_y_z_per_TPa": [2.56, 2.56, 2.48], "longitudinal_sound_speed_km_per_s": 6.46, "transverse_sound_speed_km_per_s": 3.56, "mean_sound_speed_km_per_s": 3.97, "debye_temperature_K": 486, "minimum_lattice_thermal_conductivity_W_per_m_K": 1.3}, "structure": {"cell": {"a": 5.791, "c": 23.806}, "sites": [["Ba", "3a", 0, 0, 0], ["Ba", "6c", 0, 0, 0.4213], ["Sc", "6c", 0, 0, 0.1577], ["Sc", "6c", 0, 0, 0.2821], ["O", "9e", 0.5, 0, 0], ["O", "18f", 0.011, 0.4824, 0.4438]], "relaxed_in": "r²SCAN", "starting_structure": "a guess, made by putting other elements into another crystal's structure, and relaxing or resizing it with learned potentials"}, "ground_state": {"method": "r²SCAN", "program": "dft", "energy_above_hull_meV_per_atom": 0, "magnetic_order": "none"}, "run_times": {"this_property": ["r²SCAN relaxation in a fixed cell for the elastic constants, 5 runs (16 atoms, 81 k-points): from 4 s (1 step) to 13 s (4 steps) on 16 vCPUs (AMD EPYC), summing to 51 s."]}}